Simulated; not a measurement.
{"formula": "La6Ge3Se14", "space_group": "P3", "property": "effective masses", "method": {"name": "r²SCAN+rVV10 without spin–orbit coupling or phonons, as the bare bands' conductivity masses, averaged over each edge's carriers at 300 K", "program": "The DFT code and BoltzTraP2 26.3.1", "known_error": "In our tests against HSE06 with spin–orbit coupling, r²SCAN's mean masses were 8% off for the electrons of 12 semiconductors and 13% off for the holes of nine, which were mostly too light."}, "notes": ["A carrier's mass is the harmonic mean over directions.", "The distance to the next band is the least at one k-point, among the states within 0.1 eV of the edge.", "Coordinates of k are in the reciprocal axes of the conventional cell.", "The remaining notes are on the crystal's structure and ground state.", "The gap in r²SCAN+rVV10 is typically 20 to 30% too narrow, by our tests."], "structure": {"cell": {"a": 10.781, "c": 6.103}, "sites": [["La", "3d", 0.0237, 0.4615, 0], ["La", "3d", 0.308, 0.2038, 0.5063], ["Ge", "1a", 0, 0, 0.0924], ["Ge", "1b", "1/3", "2/3", 0.5847], ["Ge", "1c", "2/3", "1/3", 0.2423], ["Se", "1a", 0, 0, 0.7119], ["Se", "1b", "1/3", "2/3", 0.2049], ["Se", "3d", 0.0835, 0.2312, 0.2436], ["Se", "3d", 0.1857, 0.75, 0.7382], ["Se", "3d", 0.4103, 0.2423, 0.9922], ["Se", "3d", 0.5056, 0.0796, 0.4815]], "relaxed_in": "r²SCAN+rVV10", "starting_structure": "a guess, made by putting other elements into another crystal's structure, and relaxing or resizing it with learned potentials"}, "values": {"electron_mass_mₑ": 1.2, "electron_masses_by_direction_mₑ": {"in the ab plane": 2.7, "along c": 0.56}, "electron_density_of_states_mass_mₑ": 2.3, "effective_density_of_conduction_states_at_300_K_per_cm3": 8.6e+19, "conduction_bottom_at": "near k = (0, 0, 0.36)", "distance_to_the_next_conduction_band_eV": 0.15, "hole_mass_mₑ": 2.0, "hole_masses_by_direction_mₑ": {"in the ab plane": 2.7, "along c": 1.3}, "hole_density_of_states_mass_mₑ": 3.0, "effective_density_of_valence_states_at_300_K_per_cm3": 1.3e+20, "valence_top_at": "near k = (0.33, 0.33, 0.45)", "distance_to_the_next_valence_band_eV": 0.74}, "ground_state": {"method": "r²SCAN+rVV10", "program": "dft", "energy_above_hull_meV_per_atom": 0, "magnetic_order": "none"}, "run_times": {"this_property": ["r²SCAN+rVV10 single point with band energies, 6 runs (23 atoms, 18 k-points): from 34 s (bands at 22 k-points) to 7.8 min (bands at 320 k-points) on 16 vCPUs (Intel Xeon), summing to 29 min.", "r²SCAN+rVV10 single point with band energies (23 atoms, 18 k-points, bands at 2 k-points): 40 s on 4 vCPUs (Intel Xeon).", "BoltzTraP2, band interpolation and Boltzmann transport (23 atoms, 4 bands, 675 irreducible k-points): 20 s on 4 vCPUs (AMD EPYC).", "Together these used 7.8 vCPU-hours."]}}